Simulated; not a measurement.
{"formula": "Ca2HfS4", "space_group": "Cmmm", "property": "phonon spectrum", "method": {"name": "harmonic phonons by finite displacements in r²SCAN", "program": "The DFT code for the forces and phonopy 4.13 for the interpolation, with our own scripts for the force constants and sums", "known_error": "In our tests of r²SCAN on insulators without moments, the highest optical frequency at Γ, without any longitudinal shift, was typically 1.3% from the measured one (91 crystals) and the entropy at 298 K 1.2% (62), with nine in ten within about 6 and 4%, but one soft polar mode was 30% too low."}, "notes": ["The force constants are from frozen waves at 8 distinct wavevectors, on a superlattice that is at least 15 Å across.", "The LO–TO splitting is from Born charges and ε∞ found by perturbation theory with r²SCAN.", "The optical frequencies at Γ are without the shift of the longitudinal modes.", "The sums over the modes are given whether or not the crystal survives to each temperature, and leave out anharmonicity and thermal expansion.", "An instability between the calculated wavevectors could be missed, as could a weak one to a uniform strain.", "The Debye temperature is that of a Debye spectrum with the same mean frequency, and can lie far from the usual one, which rests on the sound waves.", "The dispersion's lines are in the reciprocal axes of the conventional cell, and run from Γ up to the wave that doubles the primitive cell. A point with * is interpolated, which is least sure for the lowest branches, and can make a real mode imaginary. At ζ = 0 the longitudinal modes have their shift for that direction.", "Wavevectors q are in the reciprocal axes of the conventional cell. After ≡ comes the shortest equivalent one.", "The values leave out spin–orbit coupling.", "The remaining notes are on the crystal's structure and ground state.", "The gap in r²SCAN is typically 20 to 30% too narrow, by our tests."], "structure": {"cell": {"a": 8.13, "b": 11.184, "c": 3.828}, "sites": [["Ca", "4e", 0.25, 0.25, 0], ["Hf", "2c", 0.5, 0, 0.5], ["S", "4g", 0.286, 0, 0], ["S", "4j", 0, 0.2713, 0.5]], "relaxed_in": "r²SCAN", "starting_structure": "a guess, made by putting other elements into another crystal's structure, and relaxing or resizing it with learned potentials"}, "values": {"has_imaginary_modes": false, "highest_frequency_cm-1": 347, "optical_frequencies_at_gamma_cm-1": [81, 86, 122, 153, 171, 191, 219, 220, 224, 230, 255, 263, 263, 265, 275, 286, 296, 310], "highest_longitudinal_frequency_at_gamma_cm-1": 347, "frequencies_at_zone_boundary_cm-1": {"q = (1, 0, 0) ≡ (0, 1, 0)": [28, 51, 67, 83, 93, 140, 148, 169, 184, 225, 230, 241, 249, 260, 265, 265, 285, 286, 288, 290, 324], "q = (1/2, 1/2, 0)": [41, 45, 75, 112, 125, 128, 129, 156, 196, 197, 224, 225, 245, 250, 252, 262, 266, 278, 308, 328, 340], "q = (1, 0, 1/2)": [61, 91, 91, 112, 136, 146, 179, 217, 219, 222, 228, 232, 233, 235, 262, 265, 279, 279, 286, 297, 314], "q = (1/2, 1/2, 1/2)": [62, 95, 112, 125, 139, 176, 183, 187, 197, 218, 237, 241, 246, 250, 253, 267, 271, 272, 280, 301, 314], "q = (0, 0, 1/2)": [64, 98, 104, 137, 149, 166, 170, 193, 204, 225, 233, 239, 245, 248, 259, 266, 271, 278, 278, 300, 316]}, "dispersion_cm-1": {"(ζ, 0, 0)": {"ζ = 0": [0, 0, 0, 81, 86, 122, 153, 171, 206, 219, 220, 224, 230, 255, 263, 265, 275, 286, 296, 310, 346], "ζ = 1/4*": [30, 31, 39, 88, 105, 118, 153, 156, 206, 212, 220, 225, 239, 253, 258, 259, 270, 283, 310, 312, 342], "ζ = 1/2*": [45, 55, 57, 101, 110, 129, 148, 156, 187, 210, 225, 228, 249, 250, 251, 253, 277, 281, 312, 320, 331], "ζ = 3/4*": [50, 60, 65, 77, 104, 132, 160, 163, 177, 225, 227, 236, 244, 251, 257, 262, 277, 282, 306, 310, 321], "ζ = 1": [28, 51, 67, 83, 93, 140, 148, 169, 184, 225, 230, 241, 249, 260, 265, 265, 285, 286, 288, 290, 324]}, "(0, ζ, 0)": {"ζ = 0": [0, 0, 0, 81, 86, 125, 153, 171, 191, 219, 224, 230, 255, 262, 263, 263, 265, 284, 296, 310, 347], "ζ = 1/4*": [23, 24, 36, 81, 82, 133, 150, 170, 185, 224, 225, 230, 254, 258, 261, 263, 264, 282, 300, 312, 344], "ζ = 1/2*": [40, 42, 63, 68, 86, 146, 153, 169, 170, 225, 230, 236, 248, 255, 261, 263, 265, 277, 304, 313, 336], "ζ = 3/4*": [40, 49, 64, 78, 91, 142, 154, 169, 175, 225, 230, 243, 246, 258, 264, 264, 273, 274, 300, 305, 327], "ζ = 1": [28, 51, 67, 83, 93, 140, 148, 169, 184, 225, 230, 241, 249, 260, 265, 265, 285, 286, 288, 290, 324]}, "(0, 0, ζ)": {"ζ = 0": [0, 0, 0, 86, 96, 122, 171, 191, 219, 220, 224, 225, 230, 255, 263, 265, 275, 286, 296, 310, 339], "ζ = 1/8*": [30, 32, 57, 93, 118, 119, 171, 192, 214, 220, 223, 234, 239, 259, 260, 262, 268, 287, 293, 308, 336], "ζ = 1/4*": [57, 58, 99, 111, 114, 166, 170, 196, 200, 210, 233, 240, 246, 247, 257, 260, 273, 287, 290, 303, 329], "ζ = 3/8*": [65, 84, 108, 126, 136, 169, 178, 198, 203, 212, 236, 242, 242, 246, 251, 260, 274, 281, 297, 297, 319], "ζ = 1/2": [64, 98, 104, 137, 149, 166, 170, 193, 204, 225, 233, 239, 245, 248, 259, 266, 271, 278, 278, 300, 316]}}, "density_of_states": {"bin_width_cm-1": 20, "percent_of_modes": [0, 1, 3, 6, 5, 5, 4, 4, 6, 5, 8, 11, 13, 13, 6, 8, 2, 0]}, "mean_frequency_cm-1": 206, "mean_frequency_by_element_cm-1": {"Ca": 188, "Hf": 107, "S": 239}, "debye_temperature_of_the_mean_frequency_K": 395, "widest_gap_cm-1": 0, "zero_point_energy_meV_per_atom": 38.2, "vibrational_free_energy_meV_per_atom": {"50 K": 38, "100 K": 35, "200 K": 20, "298 K": -5, "600 K": -124, "1000 K": -341}, "vibrational_entropy_J_per_K_mol_atoms": {"50 K": 2.4, "100 K": 8.4, "200 K": 20.2, "298 K": 28.9, "600 K": 45.5, "1000 K": 58.0}, "isochoric_heat_capacity_J_per_K_mol_atoms": {"50 K": 4.9, "100 K": 12.9, "200 K": 20.5, "298 K": 22.8, "600 K": 24.4, "1000 K": 24.7}, "isochoric_specific_heat_at_298_K_J_per_g_K": 0.412, "mean_on_site_force_constant_N_per_m": {"Ca": 94, "Hf": 170, "S": 115}, "rms_displacement_along_one_axis_at_298_K_Å": {"Ca": 0.097, "Hf": 0.088, "S": 0.089}, "rms_displacement_along_one_axis_at_0_K_Å": {"Ca": 0.051, "Hf": 0.034, "S": 0.05}, "rms_displacement_by_axis_at_298_K_Å": {"Ca": {"a": 0.098, "b": 0.105, "c": 0.086}, "Hf": {"a": 0.1, "b": 0.08, "c": 0.081}, "S": {"a": 0.091, "b": 0.089, "c": 0.085}}}, "ground_state": {"method": "r²SCAN", "program": "dft", "energy_above_hull_meV_per_atom": 4, "magnetic_order": "none"}, "notes_on_the_results": {"notes": ["The zone's boundary is listed only where a wave doubles the cell. The softest mode there has 63% of its kinetic energy on Ca and 37% on S. Ca moves furthest.", "The spectrum has no gap wider than 6 cm⁻¹."]}, "run_times": {"this_property": ["r²SCAN single point, 11 runs (7 atoms, 128 k-points): 7 to 19 s each on 4 vCPUs (AMD EPYC), summing to 2.7 min.", "r²SCAN single point, 39 runs: from 10 s (14 atoms, 64 k-points) to 24 s (28 atoms, 32 k-points) on 16 vCPUs (AMD EPYC), summing to 9.6 min.", "r²SCAN DFPT permittivity and Born charges with their ground state (7 atoms, 105 k-points, further k-points of its own for the field's response): 18 s on 16 vCPUs (AMD EPYC).", "phonopy, phonon spectrum and thermal properties from given force constants (7 atoms): 2 s on 4 vCPUs (AMD EPYC).", "phonopy, phonon density of states from given force constants (7 atoms): 2 s on 4 vCPUs (AMD EPYC).", "phonopy, phonon dispersion from given force constants (7 atoms): 2 s on 4 vCPUs (AMD EPYC).", "Together these used 2.8 vCPU-hours."]}}